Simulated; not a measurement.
{"series": "Pairs of F on a site of O with a defect on a site of O in monoclinic ZrO2, at the charge 0", "what_changes": "the partner", "about": "These values are gathered from the members' own records, and the series may have further members that aren't given here. A pair of members is compared in the methods that have both. The methods disagree on it if two put it in opposite orders, each by more than any stated margin, and it's otherwise too close to tell if one is within that margin. Signs are counted likewise. A percentage is null where the mean size is within the margin. Agreement between methods doesn't show that they're right.", "quantities": [{"quantity": "the relaxation volume, in Å³", "methods_and_checks": ["Plane-wave PAW DFT, from supercells' stresses, with each method on its own lattice. Against measurements, and as a share of their mean size, HSE06 missed the volumes of 12 dopants in Si, Ge, GaAs and diamond by 20% on average, the pressure shifts of 16 levels in Si, Ge, GaAs and InP by 19%, and the traceless dipoles of 6 defects in Si and diamond by 26%, with every clear sign right. Most of those levels' shifts are largely the band's own. No other host was checked, and so no oxide or nitride."], "members": [{"member": "Cl on a site of O", "HSE06": 6.2, "DD-r²SCAN": 5.0, "r²SCAN": 5.7}, {"member": "N on a site of O", "HSE06": 1.8, "DD-r²SCAN": 2.4, "r²SCAN": 2.4, "HSEsol": 2.6}, {"member": "a vacancy of O", "HSE06": 0.3, "DD-r²SCAN": 0.1, "r²SCAN": 0.2}], "agreement": {"margin": 0.7, "all methods": {"on_each_member's_sign": {"agree": 2, "disagree": 0, "too_close_to_tell": 1}, "on_each_pair's_order": {"agree": 3, "disagree": 0}}, "DD-r²SCAN against HSE06": {"on_each_member's_sign": {"agree": 2, "disagree": 0, "too_close_to_tell": 1}, "on_each_pair's_order": {"agree": 3, "disagree": 0}, "mean_difference": -0.267, "mean_absolute_difference_as_percent_of_the_mean_size": 24.1, "mean_absolute_difference_in_changes_between_members_as_percent_of_their_mean_size": 30.5}, "r²SCAN against HSE06": {"on_each_member's_sign": {"agree": 2, "disagree": 0, "too_close_to_tell": 1}, "on_each_pair's_order": {"agree": 3, "disagree": 0}, "mean_difference": 0.0, "mean_absolute_difference_as_percent_of_the_mean_size": 14.5, "mean_absolute_difference_in_changes_between_members_as_percent_of_their_mean_size": 18.6}}}]}